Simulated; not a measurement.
{"formula": "Ca6RhAg2", "space_group": "P-62m", "property": "plasma frequency and Fermi velocity", "method": {"name": "r²SCAN", "program": "The DFT code and BoltzTraP2 26.3.1", "known_error": "In our tests on 28 metals, its plasma frequencies missed the measured ones by 13% in the median and were mostly too high, most of all in the magnets Fe and FeSn, at 1.7 and 2.6 times the measured."}, "notes": ["BoltzTraP2 interpolated the bands from 480 irreducible k-points. The sums over the Fermi surface are at 300 K, without spin–orbit coupling. The plasma frequency is Drude's, unscreened. All electrons are taken to have one mean free path λ, which isn't calculated. Correlations that make electrons heavier are left out."], "structure": {"cell": {"a": 8.253, "c": 4.335}, "sites": [["Ca", "3f", 0.4025, 0, 0], ["Ca", "3g", 0.7576, 0, 0.5], ["Rh", "1a", 0, 0, 0], ["Ag", "2d", "1/3", "2/3", 0.5]], "relaxed_in": "r²SCAN", "starting_structure": "a guess, made by putting other elements into another crystal's structure, and relaxing or resizing it with learned potentials"}, "values": {"plasma_frequency_eV": 2.65, "rms_fermi_velocity_1e5_m_per_s": 4.22, "resistivity_times_mean_free_path_1e-16_ohm_m2": 32.4, "lowest_plasma_frequency_eV": 2.6, "highest_plasma_frequency_eV": 2.77, "resistivity_times_mean_free_path_along_best_axis_1e-16_ohm_m2": 27.5, "resistivity_times_mean_free_path_along_worst_axis_1e-16_ohm_m2": 35.6}, "ground_state": {"method": "r²SCAN", "program": "dft", "energy_above_hull_meV_per_atom": 0, "magnetic_order": "none"}, "notes_on_the_results": {"notes": ["The plasma frequency is 2.60 eV in the ab plane and 2.77 along c, with a root mean square of 2.65. On their own k-mesh, these sums have 0.43 states per eV and atom at the Fermi level.", "The resistivity times λ is 35.6 × 10⁻¹⁶ Ω m² in the ab plane and 27.5 along c, with a harmonic mean of 32.4."]}, "run_times": {"this_property": ["r²SCAN single point with band energies, 2 runs (9 atoms, 225 k-points): 26 s (bands at 42 k-points) and 36 s (bands at 80 k-points) on 4 vCPUs (AMD EPYC).", "r²SCAN single point with band energies, 5 runs (9 atoms, 225 k-points): from 14 s (bands at 176 k-points) to 24 s (bands at 480 k-points) on 16 vCPUs (AMD EPYC), summing to 1.8 min.", "BoltzTraP2, band interpolation and Boltzmann transport, 4 runs (9 atoms): from 4 s (6 bands, 42 irreducible k-points) to 5 s (8 bands, 480 irreducible k-points) on 4 vCPUs (Intel Xeon), summing to 18 s.", "Together these used 34 vCPU-minutes."]}}